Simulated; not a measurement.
{"step": "Al(MeCp)Cl2* → AlCl2* + (MeCp)*", "abbreviations": {"MeCp": "methylcyclopentadienyl, C6H7"}, "face": "D0₂₃-ZrAl₃(110)", "method": "r²SCAN+rVV10 single points in two plane-wave PAW programs, our DFT code and VASP 6.6.1 (at 600 eV, mostly on its GW or hard potentials, with real-space projectors and from a rough start in RPBE), on a saddle and the minima on its two sides, as rev-vdW-DF2 made them from a learned potential's path. They share the slab of 84 atoms, the k-mesh and the smearing. Both values are without spin, so that they can be compared. rev-vdW-DF2 found no moment at the saddle, though r²SCAN may have a lower, magnetic state. The minima needn't be the lowest states of the reactants and products, and a star marks what is adsorbed. This tests the programs, and says nothing of the functional's own error.", "bonded": {"before": "Al to 3 Al and 1 Zr; C to 1 Al; Cl to 1 Al (×2)", "top": "Al to 4 Al and 1 Zr; C to 1 Al (×2); Cl to 1 Al", "after": "Al to 2 Al and 1 Zr; C to 1 Al (×2); Cl to 1 Al"}, "top_above_the_minimum_before_it_eV": {"our DFT code": 0.117, "VASP": 0.117, "difference": "0.000 eV, 0.0% of their mean size"}, "top_above_the_minimum_after_it_eV": {"our DFT code": 0.081, "VASP": 0.085, "difference": "0.004 eV, of values near zero"}, "run_times": ["r²SCAN+rVV10 single point on a slab in our DFT code, with a search for lower electronic states, 3 runs (100 atoms): 88 to 341 s each on 16 vCPUs (AMD EPYC, Intel Xeon)."]}